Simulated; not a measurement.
{"formula": "Mn2P", "space_group": "P4/nmm", "property": "Bader charges", "method": {"name": "r²SCAN, with Bader's analysis of the density", "program": "our DFT code", "known_error": "In our tests on over 100 crystals, our DFT code's and VASP's mean charges of an element differed by 0.01 e in the median, and by about 0.3 e at most, in perchlorates, where our DFT code's match a calculation with all the electrons."}, "notes": ["Sites are numbered by element in the order of the structure's list, and are given only where an element's atoms differ by 0.05 e or more.", "A Bader charge is not an oxidation state: in a salt it's usually smaller, and in an alloy it also counts how the atoms share the space.", "Our own script averages the atoms' charges, and gives any maximum of the density on a bond between two like atoms of a non-metal or metalloid to those atoms.", "Electrons between the atoms, as in an electride, count as an atom's unless the density has a maximum there.", "The remaining notes are on the crystal's structure and ground state.", "r²SCAN can give a metal moments that are too large, or that the real one lacks, and can choose the wrong order.", "r²SCAN's large moments on Mn made several metals' volumes over 5% too large in our tests."], "values": {"mean_charges_e": {"Mn": 0.64, "P": -1.27}, "charges_of_unlike_sites_e": {"Mn1": 0.43, "Mn2": 0.85}, "mean_basin_volumes_Å3": {"Mn": 10.6, "P": 17.1}}, "structure": {"origin_choice": 2, "cell": {"a": 3.575, "c": 5.98}, "sites": [["Mn", "2a", 0.75, 0.25, 0], ["Mn", "2c", 0.25, 0.25, 0.3511], ["P", "2c", 0.25, 0.25, 0.7426]], "relaxed_in": "r²SCAN", "starting_structure": "a guess, made by putting other elements into a known structure and scaling its cell"}, "ground_state": {"method": "r²SCAN", "program": "our DFT code", "energy_above_hull_meV_per_atom": 0, "magnetic_order": "antiferromagnetic"}, "run_times": {"this_property": ["Our DFT code, r²SCAN single point with Bader charges (12 atoms, 588 k-points, spin-polarised): 20 s on 16 vCPUs (Intel Xeon)."]}}